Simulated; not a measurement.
{"formula": "Ca3Al2Sn3", "space_group": "Pnma", "property": "orbital make-up of the electronic states", "method": {"name": "r²SCAN, with Löwdin's projections of the states", "program": "our DFT code", "known_error": "In our tests on 61 crystals, our DFT code and VASP agreed within 0.05 eV on a centre and 1 point on a share nine times in ten, but another choice of orbitals often changes a share by 10 to 60% of itself, and typically moves a centre by 0.1 eV, or by 0.3 for an early metal's d and 0.7 for a metal's p."}, "notes": ["Our DFT code projects the states on free atoms' orbitals, made orthogonal by Löwdin's method, and our own script averages over energy, so counts and shares are approximate.", "A shell's centre is the mean energy of the middle 80% of its filled states, over all its element's atoms, and its marks are the means around their 10% and 90% points. Its count includes its share of the bonds, so a formally empty shell has one too.", "Energies are from the Fermi level, and states are counted down to −17 eV. A shell may have gaps between its marks, so its centre is a mean and needn't be a level. Weight in a distant band can pull a mark far out, and the centre too.", "Densities of states are of both spins, and are converged to about 5%, except beside narrow peaks and in dips. Those at the Fermi level are averaged over about 0.1 eV, so beside a steep edge they take in its tail.", "The rest of the states lies in shells that aren't named, such as most elements' outer s, or in no orbital, as between the atoms. Most metals' empty p shells aren't projected on, so their neighbours' counts and shares take in part of that weight.", "The empty d shell of Ca is projected on for the shares, and not for the counts.", "The d shell of Ca is wide enough to take in part of the neighbours' states, so its weight at the Fermi level can be too high.", "These states are calculated without spin–orbit coupling, which would split Sn 5p."], "values": {"filled_shells": {"Al 3p": {"electrons_per_atom": 2.3, "centre_eV": -3.65, "lower_mark_eV": -8.1, "upper_mark_eV": -1.4}, "Sn 5s": {"electrons_per_atom": 1.5, "centre_eV": -7.6, "lower_mark_eV": -9.2, "upper_mark_eV": -3.5}, "Sn 5p": {"electrons_per_atom": 3.6, "centre_eV": -2.33, "lower_mark_eV": -5.1, "upper_mark_eV": -0.8}}, "states_at_the_fermi_level_per_eV_per_atom": 0.056, "mean_states_per_eV_per_atom_in_ranges_from_the_fermi_level": {"−1.5 to 0 eV": 0.38, "−0.3 to 0 eV": 0.077, "0 to 0.3 eV": 0.11, "0 to 1.5 eV": 0.49}, "shares_at_the_fermi_level_percent": {"Sn 5p": 45, "Ca 3d": 26, "Al 3p": 12, "Sn 5s": 3, "the rest": 14}, "states_at_the_fermi_level_per_eV_per_atom_of_its_element": {"Ca 3d": 0.039, "Al 3p": 0.026, "Sn 5s": 0.005, "Sn 5p": 0.066}}, "structure": {"cell": {"a": 11.992, "b": 4.614, "c": 15.549}, "sites": [["Ca", "4c", 0.1068, 0.25, 0.0665], ["Ca", "4c", 0.3742, 0.25, 0.2044], ["Ca", "4c", 0.3958, 0.25, 0.9355], ["Al", "4c", 0.3173, 0.25, 0.4132], ["Al", "4c", 0.3498, 0.25, 0.7032], ["Sn", "4c", 0.071, 0.25, 0.8591], ["Sn", "4c", 0.1376, 0.25, 0.2976], ["Sn", "4c", 0.1917, 0.25, 0.5652]], "relaxed_in": "r²SCAN", "starting_structure": "a guess, made by putting other elements into another crystal's structure, and relaxing or resizing it with learned potentials"}, "ground_state": {"method": "r²SCAN", "program": "our DFT code", "energy_above_hull_meV_per_atom": 0, "magnetic_order": "none"}, "notes_on_the_results": {"notes": ["Within 1.5 eV of the Fermi level the density of states, per eV and atom and averaged over about 0.1 eV, is highest (0.75) at +1.00 eV. Within 1.5 eV of the Fermi level it is lowest (0.042) at −0.05 eV."]}, "run_times": {"this_property": ["Our DFT code, r²SCAN single point with density of states, 2 runs (32 atoms, 72 k-points, 420-point k-mesh for the density of states): 1.9 to 2.3 min each on 16 vCPUs (AMD EPYC).", "Of these, the runs added for the analysis of the shells (methods run: r²SCAN) used 37 vCPU-minutes.", "Of these, the runs added for the analysis of the Fermi level (methods run: r²SCAN) used 30 vCPU-minutes.", "A calculation may also rest on runs that weren't added for it."]}}